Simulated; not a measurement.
{"property": "local vibrational modes of a defect", "host": "α-quartz SiO₂", "formula": "SiO2", "defect": "B on a site of Si paired with S on a site of O", "symbol": "B_Si–S_O", "charge": "-1", "space_group_of_the_host": "P3_221", "series": ["Local modes of B on a site of Si paired with another defect, in α-quartz SiO₂", "Local modes of B_Si–S_O in α-quartz SiO₂, by charge", "Local modes of B_Si–S_O(-1) across hosts"], "method": "Every value is calculated by DFT, and not measured, in the plane-wave PAW program VASP 6.6.1, and is in the meta-GGA r²SCAN unless it's under another method's name. The cell has 72 sites, on the lattice of r²SCAN in our DFT code, with one mean-value k-point, a cutoff of 500 eV and the PAW files B_GW, O_GW_new, S_GW and Si. Its charge has a uniform background, and its forces no correction for that. Each run began with a rough one in PBEsol, from neutral atoms, whose mismatch in charge can set off a BRMIX warning there. The form and spin that it starts from were the lowest at this charge in HSE06, in a search of many sites, shapes and spins in our DFT code, on an earlier build, in which this charge is stable for some Fermi levels. That leaves out states whose carrier spreads into the host's bands. Such a search misses a lower form in about 4% of cases. r²SCAN relaxed that start, and moved the light atom (B#1) by ±0.02 Å along three axes. The other force constants began as the perfect supercell's in r²SCAN, with guessed springs for new bonds. Those that a local mode needs were then calculated, by further moves along it, until at least 95% of it lay along calculated moves. That analysis is by our own code. To compare methods, the screened hybrid HSE06 and the GGAs PBEsol and RPBE were each set to relax the defect in that cell, and to move it there along the highest of those modes, up to three (only the highest of a degenerate set), allowing for a small change in their shape. All keep that one lattice. Each method's own would change its values. There is no dispersion term, spin–orbit coupling, temperature or zero-point expansion of the lattice.", "lab_check": "For modes of heavier atoms, r²SCAN passed a check against 45 measured lines in semiconductors, with none in an oxide. It found no mode for one. Its harmonic values of the rest were 2.0% off on average and 9% at worst, and its changes between defects in one host were 8% off, with the right sign in 269 of the 270 that were over 3%. HSE06 was about 2% off, and PBEsol and RPBE 3 to 4% too low. Over both H and heavier atoms, 45 isotope shifts were 4.6% off. Most of the measured lines were read in abstracts, reviews and tables, and no mode in a gap of the host's bands was among them.", "known_error": "In 95 defects in oxides, nitrides and other crystals with wide gaps, a cell of about twice this size changed local modes by 0.5% on average and 2.6% at most, but for one that relaxed otherwise. A 2×2×2 k-mesh changed those of about 120 defects by 0.2% on average and 3% at most. Harder PAW files at 950 eV changed 115 defects' modes by 0.5% on average and 7% at most. Moving every atom changed three defects' by at most 0.2%. A mode near a band's edge can count as local in one cell and not in another, and one can be missed if it's weakly localised, above all in a gap, or if it lies mostly on a displaced neighbour. Under 1,000 cm⁻¹ HSE06's values, which come from its forces, are now and then rough. ", "definitions": "A local mode here lies outside the perfect crystal's phonon bands (over 1% above their top, or in a gap and 2.5% clear of them), and has at least 30% of its kinetic energy on the light atoms and their neighbours. The defect's other atoms may have modes of their own, which are given apart, and only where they were calculated and lie over 2% above the bands. The point group is that of the atoms within about 3 Å of the defect, to 0.05 Å. Modes that it makes degenerate are given as one, at their mean, since the cell's shape and its k-points can split them, and can lower the point group too. Wavenumbers are harmonic unless they're called anharmonic, and are for each element's commonest isotope. Whether a mode shows in infrared absorption or Raman scattering isn't calculated. A light atom's force constants and own wavenumbers are with every other atom held, along its three principal axes, and aren't lines of a spectrum. Its quartiles are those of the wavenumbers among which its kinetic energy along that axis is shared once all atoms move. Inside the host's bands these are rough, since they rest mostly on the perfect crystal's force constants, and are no sharp lines. A small v is a vacancy.", "structure_in_r²SCAN": {"shape": "One S lies 0.51 Å from a 2-fold site of O, with 1 B at 2.02 Å and 1 Si at 2.03 Å. One B lies 0.37 Å from a 4-fold site of Si, with 3 O at 1.44 Å and 1 S at 2.02 Å. Those two atoms are 2.02 Å apart.", "point_group": "C1", "atoms_Å": {"B#1": "0.000 0.000 0.000", "O#2": "-0.661 0.526 -1.165", "O#3": "0.184 1.001 1.018", "O#4": "-0.621 -1.204 0.491", "S#5": "1.803 -0.771 -0.478", "Si#6": "-1.239 -2.039 1.681", "Si#7": "-2.045 0.192 -1.878", "Si#8": "1.212 2.059 1.612"}, "largest_force_left_eV/Å": 0.009}, "electrons_in_r²SCAN": {"net_spin_μB": 0, "least_gap_within_one_spin_at_the_k_point_eV": 4.9, "energies_of_other_net_spins_above_it_unrelaxed_eV": {"2 μB": 5.55}}, "top_of_the_host's_phonon_bands_in_r²SCAN": "1226 cm⁻¹, from the force constants of a perfect cell of 144 sites. Those lack the long-range field of the longest longitudinal optical waves, which may lie higher, or in a gap. Without that field a gap among the optical bands can also close, and a mode in it then isn't listed.", "local_modes": [{"r²SCAN_wavenumber_cm⁻¹": 931, "degeneracy": 1, "lies": "in the gap between the host's phonon bands, from 861 to 1062 cm⁻¹", "shares_of_its_kinetic_energy": {"B#1": 0.48, "Si#7": 0.19, "O#2": 0.11, "Si#6": 0.05, "Si#8": 0.03, "O#3": 0.02}, "moves_for_a_longest_of_1": {"B#1": "0.21 -0.44 0.87", "O#2": "0.30 0.25 -0.05", "O#3": "0.10 0.13 -0.08", "O#4": "-0.04 -0.03 0.05", "Si#6": "0.10 0.10 -0.13", "Si#7": "-0.35 -0.11 -0.15", "Si#8": "-0.09 -0.10 -0.04"}, "changes_of_bonds_with_those_moves": {"B#1–O#3": -0.29, "B#1–O#2": 0.96, "B#1–O#4": -0.52, "B#1–S#5": -0.17}, "direction_of_B#1's_move": "29° from the c axis", "isotopes_in_r²SCAN": [{"change": "¹⁰B in place of ¹¹B at B#1", "wavenumber_cm⁻¹": 952, "shift_cm⁻¹": 20.5}], "by_method_cm⁻¹": {"r²SCAN": 931, "HSE06": 941, "PBEsol": 914, "RPBE": 905}, "methods'_range_as_%_of_their_mean": 3.9}, {"r²SCAN_wavenumber_cm⁻¹": 909, "degeneracy": 1, "lies": "in the gap between the host's phonon bands, from 861 to 1062 cm⁻¹, but so near them that the longest longitudinal optical waves, which the cell lacks, may reach it", "shares_of_its_kinetic_energy": {"B#1": 0.53, "Si#8": 0.16, "Si#6": 0.09, "O#4": 0.04, "O#3": 0.04}, "moves_for_a_longest_of_1": {"B#1": "-0.37 -0.88 -0.29", "O#2": "-0.03 0.11 -0.03", "O#3": "-0.22 -0.06 0.00", "O#4": "0.00 0.05 0.23", "Si#6": "0.11 0.13 -0.20", "Si#7": "0.06 -0.03 0.08", "Si#8": "0.24 0.21 0.14"}, "changes_of_bonds_with_those_moves": {"B#1–O#3": 0.8, "B#1–O#4": -0.76}, "direction_of_B#1's_move": "73° from the c axis", "isotopes_in_r²SCAN": [{"change": "¹⁰B in place of ¹¹B at B#1", "wavenumber_cm⁻¹": 931, "shift_cm⁻¹": 22.3}], "by_method_cm⁻¹": {"r²SCAN": 909, "HSE06": 922, "PBEsol": 895, "RPBE": 883}, "methods'_range_as_%_of_their_mean": 4.4}], "light_atoms_in_r²SCAN": [{"atom": "B#1", "neighbours_Å": {"O#3": 1.439, "O#2": 1.439, "O#4": 1.441, "S#5": 2.018}, "principal_axes": [{"axis": "0.42 0.14 0.90", "force_constant_eV/Å²": 32.4, "own_wavenumber_cm⁻¹": 895, "quartiles_cm⁻¹": [830, 930, 1060]}, {"axis": "0.21 0.95 -0.24", "force_constant_eV/Å²": 31.2, "own_wavenumber_cm⁻¹": 878, "quartiles_cm⁻¹": [790, 910, 930]}, {"axis": "0.88 -0.29 -0.37", "force_constant_eV/Å²": 16.1, "own_wavenumber_cm⁻¹": 630, "quartiles_cm⁻¹": [500, 640, 740]}]}], "bonds_by_method_Å": {"mean from B#1 to O#3, O#2 and O#4": {"r²SCAN": 1.44, "HSE06": 1.437, "PBEsol": 1.445, "RPBE": 1.456}}, "host_crystal": {"primitive_cell_Å": ["4.9192 0.0000 0.0000", "-2.4596 4.2602 0.0000", "0.0000 0.0000 5.4160"], "supercell_matrices": {"72 sites": [[-1, -2, -1], [1, 2, -1], [2, 0, -1]]}}, "run_times": ["r²SCAN relaxation, force constants and local modes, in VASP, in the small cell (72 atoms): 2,294 s on 16 vCPUs (AMD EPYC).", "HSE06 relaxation and displacements, in VASP, in the small cell (72 atoms): 2,057 s on 16 vCPUs (AMD EPYC).", "PBEsol relaxation and displacements, in VASP, in the small cell (72 atoms): 505 s on 16 vCPUs (AMD EPYC).", "RPBE relaxation and displacements, in VASP, in the small cell (72 atoms): 517 s on 16 vCPUs (AMD EPYC).", "r²SCAN single point at another spin, in VASP, in the small cell (72 atoms): 139 s on 16 vCPUs (AMD EPYC)."]}